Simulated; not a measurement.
{"material": "Fm-3m HoS(100) on Fm-3m CdO(100)", "family": "metals on semiconductors and insulators", "design": {"substrate": "CdO", "film": "HoS", "fit": 1}, "method": "One abrupt interface between two stoichiometric slabs in vacuum, at 0 K, with the film strained to the substrate. Indices are on the axes of each space group's standard setting. Each crystal was relaxed beforehand in r²SCAN+rVV10 in VASP. The learned potential PET-MAD ranked its faces and endings, and with D3 chose the arrangement, and but for magnetic metals and some other magnets set the film's thinning and inner displacements and each slab's far face, which DFT holds as they are. r²SCAN+rVV10 in our DFT code (PAW, 480 eV, dipole correction) relaxed up to 6 Å on each side of the interface, and the same atoms of each slab alone, for up to three pairs of endings. The values are those of the pair with the highest work of separation less the cost of its two cuts, which is the potential's less what the bare slabs gain in DFT. Band edges are those of the unstrained bulk crystals in HSE06, plus any spin–orbit shift from r²SCAN in VASP, lined up by the atoms' potentials in each slab's middle, and followed to the interface along any field there.", "check_against_measurements": {"summary": "The barriers were compared with published measurements on 249 pairs, whatever face was measured and with a pair's two barriers related by its measured gap, and were 0.45 eV off for electrons and 0.53 for holes (root mean square), with the largest misses on wide gaps. Their differences between two substrates under one metal beat predicting none, though for electrons only narrowly without the gaps of over 5 eV, but those between two metals on one substrate didn't: they were 0.44 eV off against 0.38, though 70% of those measured at 0.2 eV or more had the right sign. The works were compared with those of 62 pairs, mostly from liquid drops on ceramics or glass and then raised by 28% (the median by which the solid metals' calculated surface energies exceed their liquids' measured surface tensions), and were 0.76 J/m² too high on average, most of all on nitrides, SiC and diamond, and their differences were worse than predicting none (1.04 against 0.54 J/m²). The dipole is unchecked. Where two metals' barriers were calculated to differ by 0.65 eV or more, the measured difference was typically a third of that, so a ranking of metals is the calculation's, and may not hold in real contacts. The 25 electron barriers that were calculated at 0.6 eV or less, with 1.5 eV or more for holes, were 0.5 eV too low on average. About a fifth of the library was added after this comparison: most of its magnets, ordered alloys and semimetals, every crystal of over 24 atoms, and those with Pr, Nd or a noble gas. Eleven electron barriers with those metals, seven of them Cr's, were then 0.77 eV off, or 0.43 without Cr on BN, which was 2.2 eV too low. Three more were stopped unfinished.", "properties": {"electron barrier": {"bar": "missed, with an error in a change of substrate of 0.63 eV, against a bar of 0.40 and 1.31 for predicting no change", "least_change_taken_as_resolved": "0.65 eV"}, "hole barrier": {"bar": "missed, with an error in a change of substrate of 0.80 eV, against a bar of 0.40 and 1.71 for predicting no change", "least_change_taken_as_resolved": "0.8 eV"}}, "failed": {"a barrier's change between two metals on one substrate": "an error of 0.44 eV, against a bar of 0.40 and 0.38 for predicting no change", "work of separation": "an error in a change of 1.04 J/m², against a bar of 0.45 and 0.54 for predicting no change"}}, "warnings": ["The 4f electrons of Ho are held in the core, as for a trivalent atom, by pslibrary's PAW files with an added f projector that was set by agreement with VASP.", "Nothing tests how far the two crystals would react in time, or whether this interface could be grown. Other faces, endings or oxygen contents can give very different values."], "caution": "Some of these results are doubtful; see the notes after them.", "substrate": {"formula": "CdO", "space_group": "Fm-3m", "lattice_lengths_A": [4.706, 4.706, 4.706], "face": "(100)", "cells_in_the_ending": 1, "outer_planes_before_relaxing": "CdO, CdO at 2.4 Å", "on_the_relaxed_bare_face": "each element's outermost atom lies at a depth of 0.0 Å for O and 0.0 Å for Cd", "hse06_gap_eV": 0.88, "r2scan_rvv10_gap_without_spin_orbit_coupling_eV": 0.06, "spin_orbit_coupling_included": true, "bare_ionisation_energy_eV": 5.72, "bare_electron_affinity_eV": 4.84}, "film": {"formula": "HoS", "space_group": "Fm-3m", "lattice_lengths_A": [5.457, 5.457, 5.457], "face": "(100)", "cells_in_the_ending": 1, "outer_planes_before_relaxing": "HoS, HoS at 2.7 Å", "on_the_relaxed_bare_face": "each element's outermost atom lies at a depth of 0.0 Å for S and 0.4 Å for Ho", "note": "The lattice lengths are the unstrained crystal's, and the bare levels the strained film's.", "bare_work_function_eV": 2.59}, "fit": "4 cells of HoS(100) on 5 of CdO(100), with [01-1] along [01-3], in 55.4 Å² and 140 atoms; the film is strained by −3.6% and −3.6% in the plane and +0.6% along its normal", "values": {"electron_barrier_eV": -1.4, "hole_barrier_eV": 2.28, "work_of_separation_J_per_m2": 2.69, "shortest_distance_across_A": 2.13, "interface_dipole_eV": -0.85}, "standard_errors": {"electron_barrier_eV": 1.4, "hole_barrier_eV": 1.4, "interface_dipole_eV": 1.4}, "definitions": {"electron_barrier_eV": "The substrate's conduction edge less the Fermi level.", "hole_barrier_eV": "The Fermi level less the substrate's valence edge.", "work_of_separation_J_per_m2": "The energy to part the interface into two relaxed slabs, with the film still strained.", "shortest_distance_across_A": "The shortest distance between an atom of the substrate and one of the film.", "interface_dipole_eV": "How far joining raises the film's levels against the substrate's, from where a common vacuum level puts them.", "standard_errors": "Rough allowances for tied endings, a field in a slab, charge in r²SCAN's bands or a semimetal's gap on the k-mesh. They aren't statistical, and leave out the method's own error."}, "search": ["the learned potential PET-MAD, with D3's dispersion, relaxed 32 placings, and has a work of separation of 2.61 J/m² for this one", "CdO ends, before relaxing and in one cell of its face, in CdO, CdO at 2.4 Å", "HoS ends, before relaxing and in one cell of its face, in HoS, HoS at 2.7 Å", "the potential has no spin, and was given Y in place of Ho"], "other_endings": [], "bonding": "shortest distance across 2.13 Å (Ho–O, the film's atom first); contacts within 1.17 times their covalent radii and 0.7 Å of both atoms' shortest: Ho–O 18.1 per nm² at 2.13–2.35 Å", "structure": {"cell_A": [[3.327, 6.655, 0.0], [-6.655, 3.327, 0.0], [0.0, 0.0, 50.4]], "symbols": "Cd O Cd O Cd O Cd O Cd O Cd O Cd O Cd O Cd O Cd O Cd O Cd O Cd O Cd O Cd O Cd O Cd O Cd O Cd O Cd O Cd O Cd O Cd O Cd O Cd O Cd O Cd O Cd O Cd O Cd O Cd O Cd O Cd O Cd O Cd O Cd O Cd O Cd O Cd O Cd O Cd O Cd O Cd O Cd O Cd O Cd O Cd O Cd O Cd O Cd O Ho S Ho S Ho S Ho S Ho S Ho S Ho S Ho S Ho S Ho S Ho S Ho S Ho S Ho S Ho S Ho S Ho S Ho S Ho S Ho S", "substrate_atoms": 100, "positions_from_the_learned_potential_A": [[-1.66, 4.99, 7.07], [-3.33, 3.33, 7.06], [-3.33, 3.33, 9.39], [-1.67, 4.99, 9.4], [-1.66, 4.99, 11.73], [-3.33, 3.33, 11.73], [-3.33, 3.33, 14.08], [-1.66, 4.99, 14.08], [-1.66, 4.99, 16.43], [-3.33, 3.33, 16.43], [-3.33, 3.33, 18.79], [-1.66, 4.99, 18.79], [-1.66, 4.99, 21.14], [-3.33, 3.33, 21.14], [-3.33, 3.33, 23.49], [-1.66, 4.99, 23.49], [-1.69, 4.88, 25.77], [-3.43, 3.31, 26.16], [-3.66, 2.8, 28.34], [-2.86, 4.47, 29.65], [-1.66, 8.32, 7.07], [-3.33, 6.65, 7.06], [-3.33, 6.65, 9.39], [-1.67, 8.32, 9.4], [-1.66, 8.32, 11.73], [-3.33, 6.65, 11.73], [-3.33, 6.65, 14.08], [-1.66, 8.32, 14.08], [-1.66, 8.32, 16.43], [-3.33, 6.65, 16.43], [-3.33, 6.65, 18.79], [-1.66, 8.32, 18.79], [-1.66, 8.32, 21.14], [-3.33, 6.65, 21.14], [-3.33, 6.65, 23.49], [-1.66, 8.32, 23.49], [-1.71, 8.32, 25.79], [-3.28, 6.66, 25.89], [-3.13, 6.23, 28.25], [-1.32, 7.45, 29.28], [-4.99, 4.99, 7.07], [-3.33, 9.98, 7.06], [3.32, 6.65, 9.39], [-5.0, 4.99, 9.4], [-4.99, 4.99, 11.73], [0.0, 0.0, 11.73], [0.0, 0.0, 14.08], [-4.99, 4.99, 14.08], [-4.99, 4.99, 16.43], [0.0, 0.0, 16.43], [0.0, 0.0, 18.79], [-4.99, 4.99, 18.79], [-4.99, 4.99, 21.14], [0.0, 0.0, 21.14], [0.0, 0.0, 23.49], [-4.99, 4.99, 23.49], [-5.01, 5.0, 25.82], [-0.03, 0.02, 26.17], [-0.41, 0.87, 28.27], [-5.42, 3.52, 29.52], [1.66, 4.99, 7.07], [-0.0, 3.33, 7.06], [-0.0, 3.33, 9.39], [1.66, 4.99, 9.4], [1.66, 4.99, 11.73], [-0.0, 3.33, 11.73], [-0.0, 3.33, 14.08], [1.66, 4.99, 14.08], [1.66, 4.99, 16.43], [-0.0, 3.33, 16.43], [-0.0, 3.33, 18.79], [1.66, 4.99, 18.79], [1.66, 4.99, 21.14], [-0.0, 3.33, 21.14], [-0.0, 3.33, 23.49], [1.66, 4.99, 23.49], [1.69, 4.99, 25.79], [0.04, 3.29, 25.79], [0.96, 3.66, 28.66], [1.85, 5.86, 29.38], [-1.66, 1.66, 7.07], [-0.0, 6.65, 7.06], [-0.0, 6.65, 9.39], [-1.67, 1.66, 9.4], [-1.66, 1.66, 11.73], [-0.0, 6.65, 11.73], [-0.0, 6.65, 14.08], [-1.66, 1.66, 14.08], [-1.66, 1.66, 16.43], [-0.0, 6.65, 16.43], [-0.0, 6.65, 18.79], [-1.66, 1.66, 18.79], [-1.66, 1.66, 21.14], [-0.0, 6.65, 21.14], [-0.0, 6.65, 23.49], [-1.66, 1.66, 23.49], [-1.66, 1.73, 25.76], [0.08, 6.79, 25.91], [-0.29, 5.9, 27.97], [-2.0, 1.86, 29.48], [-4.61, 5.11, 42.94], [-2.12, 5.94, 43.34], [-2.12, 5.94, 40.41], [-4.61, 5.11, 40.29], [-4.61, 5.11, 37.57], [-2.12, 5.94, 37.57], [-2.11, 5.95, 34.66], [-4.61, 5.12, 34.78], [-4.56, 4.95, 30.91], [-2.1, 6.05, 32.02], [-2.95, 8.44, 42.94], [-3.78, 2.62, 43.34], [-3.78, 2.62, 40.41], [-2.95, 8.44, 40.29], [-2.95, 8.44, 37.57], [-3.78, 2.62, 37.57], [-3.78, 2.61, 34.77], [-2.96, 8.44, 34.8], [-2.97, 8.5, 30.52], [-3.79, 2.58, 32.1], [-1.29, 3.45, 42.94], [1.21, 4.28, 43.34], [1.21, 4.28, 40.41], [-1.28, 3.45, 40.29], [-1.28, 3.45, 37.57], [1.21, 4.28, 37.57], [1.21, 4.28, 34.49], [-1.28, 3.46, 34.79], [-1.44, 3.45, 30.85], [1.15, 4.21, 31.81], [0.38, 6.78, 42.94], [-0.45, 0.95, 43.34], [-0.45, 0.95, 40.41], [0.38, 6.78, 40.29], [0.38, 6.78, 37.57], [-0.45, 0.95, 37.57], [-0.45, 0.95, 34.71], [0.38, 6.76, 34.8], [0.45, 6.92, 30.74], [-0.45, 0.92, 32.05]], "relaxed_positions_A": [[-1.66, 4.99, 7.07], [-3.33, 3.33, 7.06], [-3.33, 3.33, 9.39], [-1.67, 4.99, 9.4], [-1.66, 4.99, 11.73], [-3.33, 3.33, 11.73], [-3.33, 3.33, 14.08], [-1.66, 4.99, 14.08], [-1.66, 4.99, 16.43], [-3.33, 3.33, 16.43], [-3.33, 3.33, 18.79], [-1.66, 4.99, 18.79], [-1.66, 4.99, 21.14], [-3.33, 3.33, 21.14], [-3.33, 3.33, 23.49], [-1.66, 4.99, 23.49], [-1.68, 4.88, 25.77], [-3.41, 3.31, 26.14], [-3.65, 2.81, 28.33], [-2.84, 4.51, 29.62], [-1.66, 8.32, 7.07], [-3.33, 6.65, 7.06], [-3.33, 6.65, 9.39], [-1.67, 8.32, 9.4], [-1.66, 8.32, 11.73], [-3.33, 6.65, 11.73], [-3.33, 6.65, 14.08], [-1.66, 8.32, 14.08], [-1.66, 8.32, 16.43], [-3.33, 6.65, 16.43], [-3.33, 6.65, 18.79], [-1.66, 8.32, 18.79], [-1.66, 8.32, 21.14], [-3.33, 6.65, 21.14], [-3.33, 6.65, 23.49], [-1.66, 8.32, 23.49], [-1.73, 8.32, 25.8], [-3.28, 6.6, 25.92], [-3.13, 6.28, 28.27], [-1.28, 7.5, 29.3], [-4.99, 4.99, 7.07], [-3.33, 9.98, 7.06], [3.32, 6.65, 9.39], [-5.0, 4.99, 9.4], [-4.99, 4.99, 11.73], [0.0, 0.0, 11.73], [0.0, 0.0, 14.08], [-4.99, 4.99, 14.08], [-4.99, 4.99, 16.43], [0.0, 0.0, 16.43], [0.0, 0.0, 18.79], [-4.99, 4.99, 18.79], [-4.99, 4.99, 21.14], [0.0, 0.0, 21.14], [0.0, 0.0, 23.49], [-4.99, 4.99, 23.49], [-5.02, 5.0, 25.83], [-0.04, 0.02, 26.14], [-0.4, 0.88, 28.26], [-5.4, 3.59, 29.54], [1.66, 4.99, 7.07], [-0.0, 3.33, 7.06], [-0.0, 3.33, 9.39], [1.66, 4.99, 9.4], [1.66, 4.99, 11.73], [0.0, 3.33, 11.73], [0.0, 3.33, 14.08], [1.66, 4.99, 14.08], [1.66, 4.99, 16.43], [0.0, 3.33, 16.43], [0.0, 3.33, 18.79], [1.66, 4.99, 18.79], [1.66, 4.99, 21.14], [0.0, 3.33, 21.14], [0.0, 3.33, 23.49], [1.66, 4.99, 23.49], [1.68, 4.97, 25.81], [0.01, 3.31, 25.76], [0.98, 3.73, 28.74], [1.94, 5.88, 29.47], [-1.66, 1.66, 7.07], [-0.0, 6.65, 7.06], [-0.0, 6.65, 9.39], [-1.67, 1.66, 9.4], [-1.66, 1.66, 11.73], [0.0, 6.65, 11.73], [0.0, 6.65, 14.08], [-1.66, 1.66, 14.08], [-1.66, 1.66, 16.43], [0.0, 6.65, 16.43], [0.0, 6.65, 18.79], [-1.66, 1.66, 18.79], [-1.66, 1.66, 21.14], [0.0, 6.65, 21.14], [0.0, 6.65, 23.49], [-1.66, 1.66, 23.49], [-1.68, 1.71, 25.77], [0.01, 6.75, 25.88], [-0.26, 5.96, 27.98], [-1.96, 1.89, 29.51], [-4.6, 5.12, 42.93], [-2.1, 5.95, 43.33], [-2.1, 5.95, 40.4], [-4.6, 5.12, 40.28], [-4.6, 5.12, 37.57], [-2.1, 5.95, 37.57], [-2.1, 5.96, 34.6], [-4.59, 5.13, 34.82], [-4.52, 4.98, 30.93], [-2.06, 6.07, 32.01], [-2.93, 8.45, 42.93], [-3.77, 2.63, 43.33], [-3.77, 2.62, 40.4], [-2.93, 8.45, 40.28], [-2.93, 8.45, 37.57], [-3.77, 2.63, 37.57], [-3.77, 2.62, 34.74], [-2.95, 8.44, 34.86], [-2.92, 8.55, 30.55], [-3.75, 2.61, 32.11], [-1.27, 3.46, 42.93], [1.22, 4.29, 43.33], [1.23, 4.29, 40.4], [-1.27, 3.46, 40.28], [-1.27, 3.46, 37.57], [1.23, 4.29, 37.57], [1.22, 4.28, 34.49], [-1.26, 3.47, 34.85], [-1.42, 3.49, 30.83], [1.17, 4.22, 31.87], [0.39, 6.78, 42.93], [-0.44, 0.96, 43.33], [-0.44, 0.96, 40.4], [0.39, 6.78, 40.28], [0.39, 6.78, 37.57], [-0.44, 0.96, 37.57], [-0.44, 0.96, 34.67], [0.4, 6.77, 34.84], [0.49, 6.93, 30.73], [-0.42, 0.95, 32.06]], "largest_force_eV_per_A": 0.062}, "notes_on_the_results": {"known_limit": "Against measurements of liquid metals on crystals with a gap, this method's works of separation did worse than predicting no change. They are those of ideal, clean faces, and can be many times the measured ones, above all on diamond, SiC and nitrides. Where our DFT code holds a lanthanide's 4f shell in the core, it uses pslibrary's PAW files with an added f projector. That projector was set by agreement with VASP, so a repeat in VASP isn't wholly independent. Our DFT code often warns that a k-mesh, which is shifted off Γ, lacks the crystal's symmetry. For 107 bulk crystals with that warning, the HSE06 gaps were within 0.1 eV of VASP's. Its effect on the slabs is untested. ", "warnings": ["r²SCAN all but closes CdO's gap, so its edges are less sure.", "The Fermi level has reached r²SCAN's own conduction band, whose carriers hold it back, so the barriers are less sure. The edges are read just behind the relaxed atoms.", "A negative barrier's size isn't reliable, since the edges were corrected after the charge had settled, and the k-mesh misses the band's extremum. It means that there is little or no barrier, and that the other is about the gap.", "The joined cell has rearranged, moving an atom of O in CdO by 2.0 Å and an atom of Ho in HoS by 1.5 Å, and another search could end elsewhere.", "The crystals have begun to react or mix, and the values include that. These atoms have lost at least half of their shortest bonds to their own crystal, and are bonded to the other: 3 O of CdO (from Cd to Ho) and 1 Cd of CdO (from O to Ho)."]}, "run_times": ["structure search with the learned potential PET-MAD and D3 (140 atoms): 217 s on 16 vCPUs (Intel Xeon).", "r²SCAN+rVV10 potentials and edges of a bulk crystal in our DFT code (2 atoms): 6 s on 16 vCPUs (AMD EPYC).", "HSE06 band edges of a bulk crystal in our DFT code (2 atoms): 5 s on 16 vCPUs (AMD EPYC).", "r²SCAN+rVV10 relaxation of a slab in our DFT code, 3 runs (40 to 140 atoms): 66 to 229 s each on 16 vCPUs (Intel Xeon).", "r²SCAN+rVV10 single point of a slab in our DFT code, 3 runs (40 to 140 atoms): 57 to 318 s each on 16 vCPUs (AMD EPYC, Intel Xeon)."]}